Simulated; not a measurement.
{"reaction": "W((CH3)3CN)2(N(CH3)2)2 + HCOOH → W((CH3)3CN)2(N(CH3)2)(HCOO) + HN(CH3)2", "what": "Protolysis in the gas: the HCOO of HCOOH takes the place of N(CH3)2 on W, and that leaves with its H.", "abbreviations": {"(CH3)3CN": "tert-butylimido, bound by N", "HCOO": "formate"}, "about": "One reaction of two uncharged molecules in the gas. The first is a precursor for atomic layer or chemical vapour deposition, a fragment of one or the product of its earlier exchanges, and the other a co-reactant, etchant, by-product or radical that it may meet. Such reactions run where doses overlap, and are only analogues of those on a surface. The reaction was listed by rule, so the same pair may react faster in another way, and its molecules may never have been made. Each is taken as a monomer, though some, such as BH3 and many of Al's, dimerise. Formulas show which atoms are joined, and no multiple bonds.", "method": {"program": "PySCF 2.15.1, in Gaussian basis sets with density fitting. Elements beyond Kr have scalar-relativistic core potentials, and lighter ones no relativity.", "search": "The learned potential OrbMol-v2 searched each molecule's shapes, conformers and spins. It sought the path from random guesses with the bonds half made, and by drawing the free molecules together, and followed each saddle down on both sides. Isomers of one complex are taken to interconvert freely.", "structures": "The lowest few forms of each molecule and the lowest path's saddles were relaxed in ωB97X-D3(BJ), in def2-TZVP with def2-SVP on C and H. So were that path's intermediates, and the reactants' complex and the deepest one where the potential binds them by over 34 kJ/mol, in one whole spin. That functional also gave the harmonic vibrations (by finite differences), the dipoles, the Mayer bond orders and the Hirshfeld charges, whose free atoms are spherical, spin-restricted Hartree–Fock ones.", "energies": "Single points on those structures in def2-TZVPD, with no counterpoise correction. ωB97M-V is the main method, and each molecule has the spin that is lowest in it. Open shells are unrestricted, and so is a singlet saddle, pair's complex or molecule with a partly filled d shell, where ωB97X-D3(BJ) finds that lower. Those states were tested for stability only in that functional, from which the others start. The d⁰ molecules of Cr, Ru and Os were tested too, unless a doubt says otherwise, but are taken as open shells only where all four functionals prefer that by 8 kJ/mol or more, since exact exchange favours it. Other singlet molecules are restricted and untested. r²SCAN has no exact exchange, and usually puts barriers too low. Spin–orbit coupling is left out, but for the levels of free O, OH and halogen atoms, which are from separate first-order PBE0 runs in our DFT code.", "thermal_terms": "Ideal gases at 1 bar, of rigid rotors with unscaled harmonic vibrations, each in one conformer. The entropy of modes under about 100 cm⁻¹ is damped by Grimme's formula. All the methods share these terms.", "rates": "Transition-state theory from the free reactants over each saddle, with Eckart's tunnelling. That is in series with their meeting, as hard spheres 5 Å across, and with the products' parting, by detailed balance with such a meeting (or for a single product, with its falling apart at kT/h). They're forward rates, in the limit of high pressure, with any complex in a steady state. An error of 10 kJ/mol changes one eightfold at 300 °C. The shared entropies' error can be tenfold too, and isn't in the spread."}, "known_errors": ["Against measurements on small molecules, ωB97M-V missed three of our five marks. Its reaction enthalpies are off by 7 kJ/mol on average (8%) in 27 cases with no transition metal, which passed, and by 20 (24%) in 14 with one, which missed. Its 16 rates of abstraction are off threefold on average, which passed. Its 12 other rates are off twentyfold, and their changes between like cases by 106%, which missed. The worst are its only two of transition metals: Ti(NMe2)4 with NH3 is ten million times too slow, for no known reason, and Fe(CO)4 with H2, which changes spin, 20,000 times too fast. Its 20 activation energies are off by 7 kJ/mol (42%), which missed. In that order CCSD(T), which lacks that Ti case, is off by 6%, 16%, elevenfold, eightfold and 21%. Four more cases have no calculated rate. Nearly all the rates are of silanes and germanes, and none is of Mo, W, Ru, Rh or Ir, nor of an exchange between centres, a silylation, an addition to an oxo or a transfer of O.", "In 47 random cases with a rate, most of them small, a separate search from other random starts gave one over ten times higher in 1 (2%), by 300,000 times, and over ten times lower in 2.", "DFT refines only the potential's lowest saddle for a stage, unless that fails. "], "molecules": {"W((CH3)3CN)2(N(CH3)2)2": {"spin": "singlet", "reacting_bonds": ["W–N 1.97 Å, order 1.06"], "charges_e": ["W +0.65"], "dipole_D": 0.29, "symmetry_number": 2}, "HCOOH": {"spin": "singlet", "reacting_bonds": ["H–O 0.97 Å, order 0.95"], "dipole_D": 1.52, "symmetry_number": 1}, "W((CH3)3CN)2(N(CH3)2)(HCOO)": {"spin": "singlet", "reacting_bonds": ["W–O 2.07 Å, order 0.66; summed over that group's 2 donor atoms, 0.88"], "charges_e": ["W +0.67"], "dipole_D": 1.73, "symmetry_number": 1}, "HN(CH3)2": {"spin": "singlet", "reacting_bonds": ["H–N 1.01 Å, order 0.98"], "dipole_D": 1.07, "symmetry_number": 1}}, "reaction_enthalpy_at_298_K_kJ_mol": {"ωB97M-V": -37.6, "PW6B95-D3(BJ)": -39.3, "PBE0-D3(BJ)": -31.3, "r²SCAN-D4": -39.6, "range": "8.3 kJ/mol, 22% of their mean size", "signs": "agree"}, "of_which_zero_point_kJ_mol": 4.1, "reaction_entropy_at_298_K_J_mol_K": -5.5, "ωB97M-V_reaction_free_energy_at_1_bar_kJ_mol": {"100 °C": -36.0, "200 °C": -36.0, "300 °C": -36.2, "400 °C": -36.3}, "paths": [{"whole_spin": "singlet", "tries": 224, "path": "The lowest found. A lower one may exist.", "stages": [{"saddle_between": "the reactants' complex and the products' complex, by descents on the potential, whose saddle is like this one", "imaginary_mode_cm-1": "106i", "enthalpy_over_the_free_reactants_at_298_K_kJ_mol": {"ωB97M-V": -37.7, "PW6B95-D3(BJ)": -33.6, "PBE0-D3(BJ)": -38.3, "r²SCAN-D4": -44.9, "range": "11.3 kJ/mol, 29% of their mean size", "signs": "agree"}, "of_which_zero_point_kJ_mol": 2.3, "entropy_at_298_K_J_mol_K": -199.7, "parting": ["W–N 2.08 Å, order 0.72", "H–O 1.09 Å, order 0.73"], "forming": ["W–O 2.81 Å, order 0.13; summed over that group's 2 donor atoms, 0.16", "H–N 1.48 Å, order 0.27"], "charge_on_the_first_reactants_atoms_e": 0.11, "structure_Å": "W 0.00 0.00 0.00; C -3.39 1.29 -1.80; H -3.88 0.57 -1.12; H -3.03 0.73 -2.68; H -4.14 2.02 -2.13; C -2.22 1.97 -1.09; C -2.71 2.69 0.17; H -1.87 3.19 0.68; H -3.15 1.96 0.87; H -3.47 3.44 -0.07; C -1.53 2.97 -2.04; H -0.67 3.44 -1.54; H -1.17 2.45 -2.94; H -2.23 3.76 -2.35; N -1.26 0.96 -0.73; C 2.69 1.78 2.56; H 3.43 1.64 1.76; H 2.66 0.86 3.17; H 3.02 2.61 3.20; C 1.30 2.07 1.97; C 0.27 2.23 3.09; H 0.53 3.07 3.75; H 0.22 1.31 3.70; H -0.73 2.41 2.66; C 1.35 3.33 1.09; H 0.36 3.53 0.66; H 2.07 3.19 0.27; H 1.66 4.21 1.69; N 0.91 0.94 1.15; C -0.14 -1.86 2.36; H -0.06 -2.96 2.42; H -0.74 -1.52 3.22; H 0.87 -1.44 2.47; N -0.73 -1.45 1.10; C -2.07 -2.01 0.93; H -2.53 -1.64 0.01; H -2.71 -1.74 1.79; H -2.03 -3.11 0.88; C 1.30 0.14 -2.73; H 1.47 1.23 -2.74; H 0.28 -0.06 -3.08; H 2.02 -0.33 -3.44; N 1.49 -0.42 -1.39; C 2.87 -0.26 -0.94; H 3.15 0.81 -0.86; H 3.01 -0.72 0.05; H 3.57 -0.75 -1.65; O -0.99 -1.91 -1.81; C -0.27 -2.87 -2.05; H -0.69 -3.83 -2.41; O 1.03 -2.89 -1.92; H 1.29 -1.87 -1.63"}], "lowest_complexes_found": [{"what": "the products' complex", "enthalpy_over_the_free_reactants_at_298_K_kJ_mol": {"ωB97M-V": -108.6, "PW6B95-D3(BJ)": -107.8, "PBE0-D3(BJ)": -98.5, "r²SCAN-D4": -111.0, "range": "12.5 kJ/mol, 12% of their mean size", "signs": "agree"}, "entropy_at_298_K_J_mol_K": -198.5, "parting": ["W–N 2.31 Å, order 0.38", "H–O 3.79 Å, order 0.00"], "forming": ["W–O 2.30 Å, order 0.42; summed over that group's 2 donor atoms, 0.79", "H–N 1.02 Å, order 0.94"], "charge_on_the_first_reactants_atoms_e": 0.17}, {"what": "the reactants' complex", "enthalpy_over_the_free_reactants_at_298_K_kJ_mol": {"ωB97M-V": -39.6, "PW6B95-D3(BJ)": -34.3, "PBE0-D3(BJ)": -41.4, "r²SCAN-D4": -42.8, "range": "8.5 kJ/mol, 22% of their mean size", "signs": "agree"}, "entropy_at_298_K_J_mol_K": -169.4, "parting": ["W–N 2.01 Å, order 0.83", "H–O 1.02 Å, order 0.83"], "forming": ["W–O 3.81 Å, order 0.03", "H–N 1.71 Å, order 0.12"], "charge_on_the_first_reactants_atoms_e": 0.1}]}], "rates": {"°C": [100, 200, 300, 400], "log10_rate_constant_cm3_per_molecule_and_s": {"ωB97M-V": [-11.6, -12.5, -13.0, -13.4], "PW6B95-D3(BJ)": [-12.1, -12.9, -13.4, -13.7], "PBE0-D3(BJ)": [-11.5, -12.4, -13.0, -13.3], "r²SCAN-D4": [-10.6, -11.7, -12.4, -12.8], "range": [1.5, 1.2, 1.0, 0.9]}, "ωB97M-V_log10_chance_per_collision": [-2.1, -3.0, -3.6, -4.0], "ωB97M-V_limited_at_300_°C_by": "a saddle", "ωB97M-V_tunnelling_factor_at_the_highest_saddle": [1.0, 1.0, 1.0, 1.0]}, "doubts": ["Some of these results are doubtful; see the notes after them."], "notes_on_the_results": {"doubts": ["DFT didn't confirm the potential's lowest saddle for a stage of the singlet path, so the one given is from its next, which was up to 39 kJ/mol higher.", "Its highest saddle lies below the free reactants in electronic energy, where transition-state theory overstates the rate. No barrier was sought on the way into the complex before it."]}, "run_times": ["search over shapes, conformers and spins, with the learned potential OrbMol-v2, 2 runs (42 to 47 atoms): 327 to 465 s each on 16 vCPUs (AMD EPYC).", "ωB97X-D3(BJ) relaxations and vibrations, and single points in four functionals, in PySCF, 2 runs (42 to 47 atoms): 8,159 to 10,201 s each on 32 vCPUs (AMD EPYC).", "search over shapes, conformers and spins, with the learned potential OrbMol-v2, 2 runs (5 to 10 atoms): 21 to 25 s each on 4 vCPUs (AMD EPYC).", "ωB97X-D3(BJ) relaxations and vibrations, and single points in four functionals, in PySCF, 2 runs (5 to 10 atoms): 63 to 95 s each on 4 vCPUs (AMD EPYC).", "search for a reaction's path, with the learned potential OrbMol-v2 (52 atoms): 7,852 s on 16 vCPUs (AMD EPYC).", "ωB97X-D3(BJ) saddle search and vibrations, and single points in four functionals, in PySCF (52 atoms): 39,120 s on 32 vCPUs (AMD EPYC).", "ωB97X-D3(BJ) relaxation of a complex, its vibrations, and single points in four functionals, in PySCF, 2 runs (52 atoms): 21,910 to 25,259 s each on 32 vCPUs (AMD EPYC).", "search for a reaction's path, with the learned potential OrbMol-v2 (52 atoms): 4,593 s on 32 vCPUs (AMD EPYC)."]}